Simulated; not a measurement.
{"formula": "Ba3LaInS6", "space_group": "R-3c", "property": "infrared spectrum", "method": {"name": "r²SCAN+rVV10, from the harmonic vibrations at Γ and the Born charges, with the response to a field in r²SCAN", "program": "dft", "known_error": "In our tests of r²SCAN on 200 measured infrared and Raman lines of 41 crystals, half of the frequencies were within 1.6% and nine in ten within 7%, soft ones worst, but no intensity was compared with a measurement."}, "notes": ["By symmetry, the optical modes are 4A1g + 10Eg, seen in Raman spectra alone; 6A2u + 11Eu, seen in infrared spectra alone; and 5A1u + 6A2g, seen in neither.", "Only a few kinds of bond are examined in naming a mode's motion, so it may also stretch others.", "The lines are at their harmonic, transverse frequencies. Stability away from Γ wasn't calculated. Intensities are areas, averaged over directions and for a mole of the formula as it's written. A relative one has the largest as 100, and is null where symmetry forbids the line. Brackets give the direction of the field that is absorbed. Only the main shares of the kinetic energy are given.", "The remaining notes are on the crystal's structure and ground state.", "The gap in r²SCAN+rVV10 is typically 20 to 30% too narrow, by our tests."], "values": {"infrared_active_lines": 17, "strongest_line_cm-1": 177, "its_intensity_km_per_mol": 1694, "total_intensity_km_per_mol": 4787, "highest_polar_longitudinal_frequency_cm-1": 299, "lines": [{"frequency_cm-1": 58, "symmetry": "Eg", "relative_intensity": null, "raman_active": true, "kinetic_energy": "La 49%, Ba 35%, S 16%"}, {"frequency_cm-1": 70, "symmetry": "A1g", "relative_intensity": null, "raman_active": true, "kinetic_energy": "Ba 95%"}, {"frequency_cm-1": 73, "symmetry": "A2g", "relative_intensity": null, "raman_active": false, "kinetic_energy": "Ba 91%"}, {"frequency_cm-1": 76, "symmetry": "Eu (⊥ c)", "relative_intensity": 0, "raman_active": false, "kinetic_energy": "Ba 94%"}, {"frequency_cm-1": 76, "symmetry": "Eg", "relative_intensity": null, "raman_active": true, "kinetic_energy": "Ba 98%"}, {"frequency_cm-1": 77, "symmetry": "A2u (∥ c)", "relative_intensity": 0, "raman_active": false, "kinetic_energy": "Ba 92%"}, {"frequency_cm-1": 80, "symmetry": "Eu (⊥ c)", "relative_intensity": 0, "raman_active": false, "kinetic_energy": "In 53%, Ba 37%"}, {"frequency_cm-1": 87, "symmetry": "A2g", "relative_intensity": null, "raman_active": false, "kinetic_energy": "Ba 70%, La 24%"}, {"frequency_cm-1": 88, "symmetry": "Eg", "relative_intensity": null, "raman_active": true, "kinetic_energy": "Ba 86%"}, {"frequency_cm-1": 89, "symmetry": "A1u", "relative_intensity": null, "raman_active": false, "kinetic_energy": "Ba 82%"}, {"frequency_cm-1": 90, "symmetry": "A2u (∥ c)", "relative_intensity": 0, "raman_active": false, "kinetic_energy": "Ba 46%, La 29%, In 23%"}, {"frequency_cm-1": 93, "symmetry": "Eu (⊥ c)", "relative_intensity": 1, "raman_active": false, "kinetic_energy": "La 48%, In 38%"}, {"frequency_cm-1": 106, "symmetry": "Eu (⊥ c)", "relative_intensity": 4, "raman_active": false, "kinetic_energy": "Ba 50%, In 23%, S 17%"}, {"frequency_cm-1": 113, "symmetry": "Eg", "relative_intensity": null, "raman_active": true, "kinetic_energy": "Ba 76%, La 16%"}, {"frequency_cm-1": 117, "symmetry": "Eu (⊥ c)", "relative_intensity": 30, "raman_active": false, "kinetic_energy": "Ba 58%, In 22%, S 18%"}, {"frequency_cm-1": 126, "symmetry": "A2g", "relative_intensity": null, "raman_active": false, "kinetic_energy": "S 78%"}, {"frequency_cm-1": 129, "symmetry": "A1u", "relative_intensity": null, "raman_active": false, "kinetic_energy": "In 63%, S 24%"}, {"frequency_cm-1": 132, "symmetry": "A2u (∥ c)", "relative_intensity": 2, "raman_active": false, "kinetic_energy": "S 94%"}, {"frequency_cm-1": 136, "symmetry": "A2g", "relative_intensity": null, "raman_active": false, "kinetic_energy": "La 41%, S 33%, Ba 26%"}, {"frequency_cm-1": 140, "symmetry": "A1g", "relative_intensity": null, "raman_active": true, "kinetic_energy": "S 95%"}, {"frequency_cm-1": 153, "symmetry": "A1u", "relative_intensity": null, "raman_active": false, "kinetic_energy": "S 89%"}, {"frequency_cm-1": 156, "symmetry": "Eg", "relative_intensity": null, "raman_active": true, "kinetic_energy": "S 95%"}, {"frequency_cm-1": 157, "symmetry": "A2u (∥ c)", "relative_intensity": 14, "raman_active": false, "kinetic_energy": "La 49%, In 32%, S 17%"}, {"frequency_cm-1": 160, "symmetry": "Eu (⊥ c)", "relative_intensity": 38, "raman_active": false, "kinetic_energy": "S 75%, In 17%"}, {"frequency_cm-1": 166, "symmetry": "Eu (⊥ c)", "relative_intensity": 13, "raman_active": false, "kinetic_energy": "S 82%, In 16%"}, {"frequency_cm-1": 176, "symmetry": "Eg", "relative_intensity": null, "raman_active": true, "kinetic_energy": "S 91%"}, {"frequency_cm-1": 177, "symmetry": "A2u (∥ c)", "relative_intensity": 100, "raman_active": false, "kinetic_energy": "S 69%, In 23%"}, {"frequency_cm-1": 190, "symmetry": "Eg", "relative_intensity": null, "raman_active": true, "kinetic_energy": "S 99%"}, {"frequency_cm-1": 215, "symmetry": "Eg", "relative_intensity": null, "raman_active": true, "kinetic_energy": "S 97%"}, {"frequency_cm-1": 218, "symmetry": "Eu (⊥ c)", "relative_intensity": 0, "raman_active": false, "kinetic_energy": "S 98%"}, {"frequency_cm-1": 226, "symmetry": "Eu (⊥ c)", "relative_intensity": 62, "raman_active": false, "kinetic_energy": "S 83%"}, {"frequency_cm-1": 231, "symmetry": "Eg", "relative_intensity": null, "raman_active": true, "kinetic_energy": "S 96%"}, {"frequency_cm-1": 233, "symmetry": "A1u", "relative_intensity": null, "raman_active": false, "kinetic_energy": "S 84%, In 16%", "motion": "stretches In–S"}, {"frequency_cm-1": 234, "symmetry": "A2g", "relative_intensity": null, "raman_active": false, "kinetic_energy": "S 84%, La 15%"}, {"frequency_cm-1": 236, "symmetry": "Eu (⊥ c)", "relative_intensity": 1, "raman_active": false, "kinetic_energy": "S 94%", "motion": "stretches In–S"}, {"frequency_cm-1": 253, "symmetry": "Eg", "relative_intensity": null, "raman_active": true, "kinetic_energy": "S 93%"}, {"frequency_cm-1": 259, "symmetry": "Eu (⊥ c)", "relative_intensity": 17, "raman_active": false, "kinetic_energy": "S 93%", "motion": "stretches In–S"}, {"frequency_cm-1": 263, "symmetry": "A2u (∥ c)", "relative_intensity": 0, "raman_active": false, "kinetic_energy": "S 91%", "motion": "stretches In–S"}, {"frequency_cm-1": 265, "symmetry": "A1g", "relative_intensity": null, "raman_active": true, "kinetic_energy": "S 100%"}, {"frequency_cm-1": 286, "symmetry": "A2g", "relative_intensity": null, "raman_active": false, "kinetic_energy": "S 100%", "motion": "stretches In–S"}, {"frequency_cm-1": 299, "symmetry": "A1u", "relative_intensity": null, "raman_active": false, "kinetic_energy": "S 100%"}, {"frequency_cm-1": 305, "symmetry": "A1g", "relative_intensity": null, "raman_active": true, "kinetic_energy": "S 100%", "motion": "stretches In–S"}]}, "structure": {"cell": {"a": 12.141, "c": 14.146}, "sites": [["Ba", "18e", 0.3788, 0, 0.25], ["La", "6a", 0, 0, 0.25], ["In", "6b", 0, 0, 0], ["S", "36f", 0.0274, 0.1869, 0.388]], "relaxed_in": "r²SCAN+rVV10", "starting_structure": "a guess, made by putting other elements into another crystal's structure, and relaxing or resizing it with learned potentials"}, "ground_state": {"method": "r²SCAN+rVV10", "program": "dft", "energy_above_hull_meV_per_atom": 0, "magnetic_order": "none"}, "notes_on_the_results": {"notes": ["The Born charges, as means over directions and each element's atoms, are 2.76 for Ba, 3.71 for La, 3.33 for In and −2.55 for S. A line's dipole needn't follow from the mean Born charges, since their principal values run from 2.68 to 5.78 for La and from −2.91 to −1.97 for S."]}, "run_times": {"this_property": ["r²SCAN+rVV10 finite-difference Γ-point phonons with their ground state (22 atoms, 32 k-points): 1.8 min on 16 vCPUs (AMD EPYC).", "r²SCAN DFPT permittivity and Born charges with their ground state (22 atoms, 32 k-points, further k-points of its own for the field's response): 25 s on 16 vCPUs (AMD EPYC).", "Together these used 35 vCPU-minutes."]}}